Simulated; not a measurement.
{"formula": "La5AgSn3", "space_group": "P6_3/mcm", "property": "magnetic ground state among collinear orders", "method": {"name": "r²SCAN", "program": "dft", "known_error": "On metals with no moment on V to Ni or in an f shell in our tests, it told rightly whether a magnet has a net moment or is an antiferromagnet in 4 of 7, gave moments to 7 of 18 that have no magnetic order, and made weak magnets' moments several times too large. Its competing phases and elements may have used any of our builds. Put on one zero, their energies agreed within 0.13 meV per atom in nine of ten, but about one magnetic run in fifty ended in another state."}, "notes": ["The moments are spins alone, and a site's is that within a sphere whose radius is about 0.4 of its atom's shortest bond.", "A label such as La1 counts that element's sites, in the structure's order.", "The values with spin–orbit coupling rest on a further run, with no atom moved and the spins started along c. All the others leave it out.", "The polarisation is averaged over about 0.1 eV.", "r²SCAN can give a metal moments that are too large, or that the real one lacks, and can choose the wrong order."], "caution": "Some of these results are doubtful; see the notes after them.", "structure": {"cell": {"a": 9.776, "c": 6.929}, "sites": [["La", "4d", "1/3", "2/3", 0], ["La", "6g", 0.2758, 0, 0.25], ["Ag", "2b", 0, 0, 0], ["Sn", "6g", 0.623, 0, 0.25]], "relaxed_in": "r²SCAN", "starting_structure": "a guess, made by putting other elements into another crystal's structure, and relaxing or resizing it with learned potentials"}, "values": {"magnetic_order": "ferromagnetic", "kind_of_order_is_decided_in_this_method": true, "net_moment_μB_per_formula_unit": 1.98, "magnetisation_T": 0.08, "site_moments_μB": {"La1": 0.37, "La2": 0.1, "Sn": -0.06}, "spin_polarisation_at_fermi_level_percent": 82, "with_spin_orbit": {"sizes_of_spin_moments_μB": {"La": {"from": 0.1, "to": 0.36}}, "net_spin_moment_μB_per_formula_unit": 1.86}, "without_it_on_the_same_k_points": {"sizes_of_spin_moments_μB": {"La": {"from": 0.1, "to": 0.36}}, "net_spin_moment_μB_per_formula_unit": 1.86}, "list_of_orders": [{"order": "parallel spins", "energy_meV_per_magnetic_atom": 0}, {"order": "spins opposed in none of the La1–La1 pairs at 3.46 Å and 1/3 at 5.64 Å", "energy_meV_per_magnetic_atom": 19.6}, {"order": "spins opposed in half of the La1–La1 pairs at 3.46 Å and none at 5.64 Å (0.2 μB on La)", "energy_meV_per_magnetic_atom": 34}, {"order": "spins opposed in none of the La1–La1 pairs at 3.46 Å and 2/3 at 5.64 Å", "energy_meV_per_magnetic_atom": 42}]}, "ground_state": {"method": "r²SCAN", "program": "dft", "energy_above_hull_meV_per_atom": 17}, "notes_on_the_results": {"notes": ["By their coarse meshes of k-points, the list's energies can be several meV off.", "This is the lowest state found from 13 collinear starts. The list's distances and energies, per magnetic atom, are from rougher runs with fewer k-points, on the structure relaxed from parallel spins. With the full k-points, and relaxed only where that promised a gain, the best other state lies 18.4 meV per magnetic atom higher. The list leaves out further states, from +45 up. The atoms that count as magnetic here are 2/5 of the La."]}}